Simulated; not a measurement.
{"capacitor": "A film of polar (Pca2₁) Hf₀.₅Zr₀.₅O₂ (001), 8 cation planes thick, at the polar bulk's lattice, between W(110) electrodes, polarised upwards, with one added H atom between cation planes 5 and 6", "model": "It's a periodic stack at 0 K, which starts as one domain with abrupt, coherent interfaces, though the search may move their outermost anions. One slab of the electrode joins the film's top to the next image's bottom, which shorts the capacitor. The cell's area is 79.2 Å², each plane has 6 of the film's cations, and the electrodes are strained onto it. The alloy is one ordered arrangement, with the same composition in every layer, so its gap can differ from a random alloy's. Unless a change is named, the film starts stoichiometric, with each face ending in half of a plane of O, one for each outermost cation. Polarisation is counted from the cubic fluorite's, with every O kept between its two planes of cations.", "method": "Plane-wave PAW DFT in VASP 6.6.1 at 520 eV, with 2 irreducible k-points, Gaussian smearing of 0.15 eV and no spin. For each face the learned potential PET-MAD proposed structures, from a basin-hopping search of the registry and the outermost atoms' places, at one orientation of the electrode. Where it found several low ones, they were ranked by three DFT steps each, in a film of 6 cation planes whose middle was held as in the bulk. The whole stack's atoms and its third cell vector were then relaxed in r²SCAN+rVV10, with PET-MAD proposing the steps. Every other method is a single point on that structure. In that relaxed stack PET-MAD tried 24 places for the atom. After three DFT steps its best starts had 0.00 eV and 0.00 eV over the one that was relaxed in r²SCAN+rVV10, as a neutral cell. The defect repeats every 79 Å² (1.3×10¹⁴ cm⁻²), with its nearest image 5.2 Å away. A defect can trade electrons with the electrodes, and a charged one is then a sheet of charge, which can cost more than a dilute one would. The H comes from H₂ at 0 K, with no zero-point energy or correction of the molecule's binding. Where atoms took each other's sites, the defect is given where it ended. The bands' shifts are those of the electrostatic potential at the cations. A barrier is the distance from the Fermi level to the film's band edge, extrapolated to its outermost cations along the straight line of the electrostatic potential at its middle's atoms, whose slope is the field. In a polar (001) fluorite that line is fitted with a tail from each face, which falls to 31% a plane, so its field is the one that the middle would have without the faces' distortions. r²SCAN+rVV10's edges are those of a crystal that repeats the film's middle, on a Γ-centred mesh and without spin–orbit coupling. A layer's offset is null where it lacks a fifth or more of the bulk's anions.", "known_errors": "These energies have no measured values to be checked against. Faces of nearly the same energy can have very different barriers, and the search can miss a lower one. Between HfO₂, Hf₀.₅Zr₀.₅O₂ and ZrO₂ on one electrode, beyond the usual shift between those films, 30% of the barriers differed by over 0.25 eV (14% of their mean), and the worst by 2.5 eV, which can reverse the change on switching. So such a difference may come from the face that was found, and not from the film or electrode.", "numerical_checks": "The relaxation took 8 DFT points, and left a largest force of 0.018 eV/Å. A single point with spin ended with no moment over 0.05 µB.", "the_film's_bulk": {"lattice": "stress-free", "atoms_in_its_cell": 12, "that_cell's_r²SCAN+rVV10_edges_A": [5.245, 5.035, 5.057], "angles_deg": [90.0, 90.0, 90.0], "gaps_eV": {"r²SCAN+rVV10": 4.59, "PBEsol": 4.03, "LDA": 3.97, "RPBE": 4.14, "TASK": 5.33, "HSE06": 5.75}, "the_polar_phase's_r²SCAN+rVV10_polarisation_across_the_film_uC_per_cm2": 54.7, "its_PBEsol_optical_permittivity": 5.22}, "the_electrodes": {"crystal": "bcc W", "face": "W(110)", "r²SCAN+rVV10_bulk_a_b_c_A": [3.153, 3.153, 3.153], "principal_strains_to_fit_the_film_percent": [2.1, 0.3], "atomic_planes": 5, "atoms_in_its_first_plane": {"W": 11}}, "energy_to_make_it_eV": {"r²SCAN+rVV10": 0.98, "PBEsol": 0.81, "LDA": 0.63, "RPBE": 1.26, "the_methods_agree_in_sign": "yes", "PBEsol_on_a_finer_k-mesh": 0.79}, "without_the_defect": {"outcome": "It stays polar, with 107% of the bulk's polarisation across its middle.", "r²SCAN+rVV10_barriers_at_the_bottom_and_top_eV": {"for_electrons": [1.56, 2.04], "for_holes": [3.06, 2.58]}, "r²SCAN+rVV10_upward_field_MV_per_cm": 2.7}, "r²SCAN+rVV10_surroundings": {"the_moved_or_added_atom": {"height_above_the_bottom_cation_plane_A": 10.45, "its_nearest_atoms_A": "O 0.97; O 1.88; O 2.29; O 2.41; Hf 2.42; Hf 2.49; O 2.50; O 2.60", "Bader_charge_e": 0.59}, "electrons_that_the_electrode's_own_atoms_gain_at_the_bottom_and_top_by_Bader": [0.1, 0.12], "cation_planes_from_the_bottom": {"height_A": [0.0, 2.5, 5.04, 7.56, 10.1, 12.67, 15.17, 17.65], "cations'_offset_above_their_layer's_anions_A": [null, 0.27, 0.28, 0.28, 0.3, 0.37, 0.36, null], "that_offset_in_the_bulk_A": [0.29, 0.29, 0.29, 0.29, 0.29, 0.29, 0.29, 0.29], "states_at_the_Fermi_level_per_eV_and_cation": [0.11, 0.0064, 0.00035, 3e-05, 5.8e-05, 0.00068, 0.0081, 0.22], "cations'_mean_Bader_charge_e": [2.43, 2.67, 2.67, 2.67, 2.67, 2.66, 2.66, 2.25], "that_offset_without_the_defect_A": [null, 0.29, 0.31, 0.31, 0.31, 0.32, 0.32, null], "the_defect's_shift_of_the_bands_against_the_Fermi_level_eV": [-0.07, -0.18, -0.27, -0.36, -0.45, -0.37, -0.22, 0.0]}}, "r²SCAN+rVV10_structure": {"formula": "O96Hf24Zr24W55H1", "cell_A": [[5.245, 0.0, 0.0], [0.005, 15.105, 0.0], [-0.387, 3.678, 31.74]], "only_these_atoms_are_printed": "those within 4.5 Å of the defect", "atoms_x_y_z_A": "O 4.03 8.61 6.29; Hf 0.18 7.65 7.54; Zr 2.77 4.98 7.57; O 1.93 6.70 8.25; O 4.55 5.95 8.27; O 4.56 10.97 8.27; O 1.18 3.97 8.81; O 3.83 3.57 8.83; O 3.87 8.61 8.84; O 1.21 9.02 8.85; Hf 4.99 4.82 10.06; Zr 2.48 7.71 10.10; Hf 5.08 10.03 10.11; H 5.08 7.28 10.45; O 0.56 6.70 10.71; O 3.25 5.92 10.71; O 3.27 10.91 10.74; O 1.30 4.05 11.34; O 3.94 3.56 11.36; O 4.07 8.56 11.37; O 1.37 9.00 11.41; Zr 2.77 5.00 12.65; Zr 2.80 10.05 12.68; Hf 0.18 7.73 12.79; O 1.96 6.78 13.20; O 4.59 5.93 13.21; O 3.89 8.63 13.95; O 1.26 9.11 14.00"}, "run_times": ["r²SCAN+rVV10 relaxation of the film's bulk crystal in VASP (12 atoms): 974 s on 32 vCPUs (AMD EPYC).", "r²SCAN+rVV10, PBEsol, LDA, RPBE, TASK band edges of the film's bulk crystal in VASP (12 atoms): 110 s on 32 vCPUs (AMD EPYC).", "HSE06 band edges of the film's bulk crystal in VASP (12 atoms): 2,856 s on 32 vCPUs (AMD EPYC).", "r²SCAN+rVV10 Berry phases and PBEsol optical permittivity of the film's bulk crystal in VASP (12 atoms): 1,084 s on 32 vCPUs (AMD EPYC).", "r²SCAN+rVV10 relaxation of an electrode's bulk crystal in VASP (2 atoms): 181 s on 16 vCPUs (AMD EPYC).", "r²SCAN+rVV10 relaxation and single points of a molecule in VASP (2 atoms): 117 s on 16 vCPUs (AMD EPYC).", "search for an interface's structure with the learned potential PET-MAD, 2 runs (127 atoms): 578 to 656 s each on 32 vCPUs (Intel Xeon).", "first relaxation of a capacitor with the learned potential PET-MAD, 8 runs (163 to 199 atoms): 20 to 67 s each on 8 vCPUs (AMD EPYC).", "r²SCAN+rVV10 relaxation of a capacitor in VASP, with steps from PET-MAD, 11 runs (163 to 200 atoms): 1,349 to 3,618 s each on 32 vCPUs (AMD EPYC, Intel Xeon).", "search for a defect's site with the learned potential PET-MAD (199 atoms): 150 s on 32 vCPUs (Intel Xeon).", "r²SCAN+rVV10 single point of a capacitor in VASP, with Bader charges by critic2, 2 runs (199 to 200 atoms): 1,166 to 2,313 s each on 32 vCPUs (AMD EPYC).", "PBEsol, LDA, RPBE single points of a capacitor in VASP, 2 runs (199 to 200 atoms): 1,259 to 1,621 s each on 32 vCPUs (AMD EPYC, Intel Xeon).", "PBEsol single point of a capacitor in VASP, 2 runs (199 to 200 atoms): 1,240 to 2,415 s each on 32 vCPUs (AMD EPYC, Intel Xeon).", "r²SCAN+rVV10 single point of a capacitor with spin in VASP, 2 runs (199 to 200 atoms): 2,469 to 4,437 s each on 32 vCPUs (AMD EPYC).", "tighter r²SCAN+rVV10 single point of a capacitor with spin in VASP (199 atoms): 4,264 s on 32 vCPUs (AMD EPYC).", "TASK single point of a capacitor in VASP (199 atoms): 2,053 s on 32 vCPUs (AMD EPYC).", "r²SCAN+rVV10 band edges and Berry phase of a crystal that repeats the film's middle in VASP (12 atoms): 81 s on 32 vCPUs (AMD EPYC)."]}